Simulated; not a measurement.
{"formula": "MgH4S2I2", "space_group": "Cmm2", "property": "Bader charges", "method": {"name": "r²SCAN+rVV10, with Bader's analysis of the density", "program": "our DFT code", "known_error": "In our tests on over 100 crystals, our DFT code's and VASP's mean charges of an element differed by 0.01 e in the median, and by about 0.3 e at most, in perchlorates, where our DFT code's match a calculation with all the electrons."}, "notes": ["A Bader charge is not an oxidation state: in a salt it's usually smaller, and in an alloy it also counts how the atoms share the space.", "Our own script averages the atoms' charges, and gives any maximum of the density on a bond between two like atoms of a non-metal or metalloid to those atoms.", "The values leave out spin–orbit coupling.", "The remaining notes are on the crystal's structure and ground state.", "The gap in r²SCAN+rVV10 is typically 20 to 30% too narrow, by our tests.", "With spin–orbit coupling a gap in r²SCAN+rVV10 is usually too narrow, so it needn't be nearer the real one than the gap without."], "structure": {"cell": {"a": 9.049, "b": 10.057, "c": 4.113}, "sites": [["Mg", "2a", 0, 0, 0], ["H", "8f", 0.1732, 0.4024, 0.1466], ["S", "4d", 0.2891, 0, 0.9356], ["I", "4e", 0, 0.2041, 0.4909]], "relaxed_in": "r²SCAN+rVV10", "starting_structure": "a guess, made by putting other elements into another crystal's structure, and relaxing or resizing it with learned potentials"}, "values": {"mean_charges_e": {"Mg": 1.69, "H": 0.05, "S": -0.15, "I": -0.78}, "mean_basin_volumes_Å3": {"Mg": 6.2, "H": 6.6, "S": 28.1, "I": 49.0}}, "ground_state": {"method": "r²SCAN+rVV10", "program": "our DFT code", "energy_above_hull_meV_per_atom": 0, "magnetic_order": "none"}, "notes_on_the_results": {"notes": ["The remaining notes are on the crystal's structure and ground state.", "The crystal's relaxation began in space group P1 with 9 atoms in the primitive cell, and ended within 0.03 Å of the higher symmetry of space group Cmm2."]}, "run_times": {"this_property": ["Our DFT code, r²SCAN+rVV10 single point with Bader charges (9 atoms, 192 k-points): 8 s on 16 vCPUs (AMD EPYC)."]}}